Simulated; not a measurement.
{"property": "the binding of an adsorbed atom to a step, and its effect on the step's energy", "crystal": "fcc Cu", "terrace": "(111)", "step": "the B step (close-packed, with a triangular microfacet)", "guest": "N", "series": ["Adsorbed atoms at the B step (close-packed, with a triangular microfacet) on Cu(111), by the guest", "N adsorbed at steps, by the surface and its step"], "method": "Plane-wave PAW DFT in VASP 6.6.1, in r²SCAN+rVV10, PBEsol and RPBE, with the datasets N and Cu (made for PBE), a cutoff of 400 eV and 0.3 eV of first-order Methfessel–Paxton smearing, from which the energies are extrapolated to none. In rVV10, b is 11.95. PBEsol relaxed the atoms, keeping their symmetry, until no force passed 0.019 eV/Å, with rough real-space projectors and 8 k-points in the whole zone. Each method's energy is a single point on that structure, stretched to the method's own bulk lattice, on 18 k-points in PBEsol and as dense a mesh in the others. The runs have no spin. There is no spin–orbit, zero-point or thermal term. No reconstruction was tried, though some real faces and edges have one. The slab is a (332) vicinal face of 81 atoms, about 5 layers thick with its lowest 39 atoms held, whose terraces are 11.7 Å wide. It has one guest in each 7.6 Å along the steps. All sites share that cell and k-mesh, and the single points have a dipole correction.", "definitions": "The guest was relaxed from 4 hollow, bridge and top sites in the terrace's middle, and from 7 at the step: the hollows beside its edge or its foot, which is the lower terrace's first bare row, and the edge's bridges and tops. Of those starts, 3 were stopped after at most 15 steps, while still moving and over 0.5 eV above the lowest at the same place. Starts that ended alike are listed once, and one that slid to a repeat of a terrace's site nearer to a step is left out, though it can lie lower. Up to three sites at each place, within 0.15 eV of its lowest, then had each method's single point. No vibrations were calculated, so some sites may be saddles. Sites under the surface, at kinks or in place of a host's atom weren't tried, and may lie lower. The binding is the lowest energy in the terrace's middle less the lowest at the step, so a positive one means that the guest gathers at steps. The ratio of occupancies is the Boltzmann factor of that alone, for dilute guests in equilibrium. The change in the step's energy is for moving one guest from the terraces to each 7.6 Å of step. Distances are PBEsol's, with the edge and the terrace's plane taken at the unrelaxed sites, and neighbours' coordinates are along the step, across it towards the lower terrace, and up from the terrace. A change in the work function is from the clean slab's, is converged only to about 0.04 eV, and is left out where a run's density hadn't settled enough for that.", "known_errors": "This method missed our check against 30 observations of whether a guest gathers at steps, which asked it to beat always guessing steps. The sign of r²SCAN+rVV10's binding was right in 27 of the 29 that it was run on, and PBEsol's and RPBE's in 28 of 30, exactly as many as by that guess. Every wrong sign was that of a binding within about 0.06 eV of zero, and r²SCAN+rVV10's for Fe in Pt compared unlike magnetic states. The test is weak: only two of the observed guests stay on terraces, several were seen as rows and not as single atoms, and it doesn't test the binding's size. Those counts are for our usual k-mesh. On a denser one, r²SCAN+rVV10's binding of S on Cu(100) goes from just under zero to 0.02 eV, which makes that sign wrong too. The cell's size is the largest numerical error that we found. In PBEsol tests of guests on Cu, Mo and Ru, terraces about 1.5 times as wide moved the binding by 0.01 to 0.12 eV, which is 5 to 40% of those over 0.1 eV. From five to seven layers, that of Cu in Mo ranged from 0.30 to 0.35 eV. From five to eight, that of In in Cu fell from 0.13 to 0.09 eV, though on a denser k-mesh only from 0.11 to 0.10. Denser meshes moved four guests' bindings by at most 0.02 eV (17%), but that of S on a thinner slab of Cu(100) from 0.03 to 0.06 eV. For 40 guests on Cu and Ag that we chose for their sensitivity to the mesh, one 1.4 times as dense each way as our usual one moved the bindings by a median of 0.03 eV and by at most 0.05 eV, and those over 0.1 eV by 4 to 30%. On Al, a mesh 1.7 times as dense each way as our usual one moved them by up to 0.05 eV, which took that of Ag from 0.25 to 0.20 eV (20%). Relaxing in each method moved those of In and O on Cu, which have no spin, by under 0.01 eV (5%). In r²SCAN+rVV10 it lowered that of Mo in Cu, whose moment differs between methods, by 0.03 eV (19%). Randomly moved starts found no lower site in four cases.", "binding_to_the_step_eV": {"r²SCAN+rVV10": 0.31}, "lowest_at_the_step": {"r²SCAN+rVV10": "site 3, or site 5, within 0.05 eV", "PBEsol": "site 5, or site 3, within 0.05 eV", "RPBE": "site 5"}, "check_of_the_k_mesh": "On the relaxations' mesh, which is about 1.5 times as coarse each way, PBEsol's binding changes by +7 meV (3%), and its energies relative to the terrace by up to 118 meV.", "log10_of_the_ratio_of_the_best_step_site's_occupancy_to_the_best_terrace_site's": {"25 °C": {"r²SCAN+rVV10": 5.2, "PBEsol": 4.5, "RPBE": 4.0}, "200 °C": {"r²SCAN+rVV10": 3.3, "PBEsol": 2.8, "RPBE": 2.5}, "400 °C": {"r²SCAN+rVV10": 2.3, "PBEsol": 2.0, "RPBE": 1.8}}, "change_in_the_step's_energy_at_this_coverage_meV_per_ang": {"r²SCAN+rVV10": -41, "PBEsol": -35, "RPBE": -31}, "clean_step_energy_from_thicker_slabs_meV_per_ang": {"r²SCAN+rVV10": 125, "PBEsol": 119, "RPBE": 84}, "sites": [{"site": 1, "place": "on the terrace, in an fcc hollow", "nearest_atoms": "3 Cu of the terrace at 1.82 Å", "above_the_terrace's_plane_ang": 1.01, "energy_relative_to_the_lowest_on_the_terrace_eV": {"r²SCAN+rVV10": 0.0, "PBEsol": 0.0, "RPBE": 0.0}, "change_in_the_work_function_eV": {"PBEsol": 0.19}, "neighbours_from_the_guest_ang": ["Cu 0.00 -1.54 -0.97", "Cu 1.33 0.78 -0.96", "Cu -1.33 0.78 -0.96", "Cu 2.54 -1.46 -1.05", "Cu -2.54 -1.46 -1.05", "Cu 0.00 2.94 -1.08"]}, {"site": 2, "place": "on the terrace, in an hcp hollow", "nearest_atoms": "3 Cu of the terrace at 1.82 Å", "above_the_terrace's_plane_ang": 1.02, "energy_relative_to_the_lowest_on_the_terrace_eV": {"r²SCAN+rVV10": 0.1}, "change_in_the_work_function_eV": {"PBEsol": 0.19}}, {"site": 3, "place": "at the step", "nearest_atoms": "1 Cu of the foot at 1.91 Å, 2 Cu of the edge at 1.99 Å and 2 Cu of the terrace at 2.02 Å", "beyond_the_edge_ang": 1.69, "above_the_edge_ang": -0.68, "energy_relative_to_the_lowest_on_the_terrace_eV": {"r²SCAN+rVV10": -0.31}, "change_in_the_work_function_eV": {"PBEsol": 0.09}}, {"site": 4, "place": "at the step", "nearest_atoms": "1 Cu of the edge at 1.85 Å, 1 Cu of the terrace at 1.85 Å and 2 Cu of the foot at 1.93 Å", "beyond_the_edge_ang": 1.56, "above_the_edge_ang": -0.84}, {"site": 5, "place": "at the step, in an fcc hollow", "nearest_atoms": "2 Cu of the edge at 1.81 Å and 1 Cu of the terrace at 1.83 Å", "beyond_the_edge_ang": -0.69, "above_the_edge_ang": 0.94, "change_in_the_work_function_eV": {"PBEsol": 0.36}, "neighbours_from_the_guest_ang": ["Cu 1.33 0.68 -1.02", "Cu -1.33 0.68 -1.02", "Cu 0.00 -1.60 -0.87", "Cu 2.54 -1.54 -1.02", "Cu -2.54 -1.54 -1.02"]}, {"site": 6, "place": "at the step, in an hcp hollow", "nearest_atoms": "1 Cu of the edge at 1.80 Å and 2 Cu of the terrace at 1.84 Å", "beyond_the_edge_ang": -1.26, "above_the_edge_ang": 0.91, "energy_above_this_place's_lowest_in_the_relaxations_eV": {"PBEsol": 0.38}}], "clean_slab_in_PBEsol": {"work_function_eV": 4.74, "atom_of_the_terrace": {"neighbours_within_3.0_ang": 9, "filled_d_states'_centre_relative_to_the_Fermi_level_eV": -2.63}, "atom_of_the_foot": {"neighbours_within_3.0_ang": 11, "filled_d_states'_centre_relative_to_the_Fermi_level_eV": -2.85}, "atom_of_the_edge": {"neighbours_within_3.0_ang": 7, "filled_d_states'_centre_relative_to_the_Fermi_level_eV": -2.46}}, "bulk_lattices_ang": {"r²SCAN+rVV10": {"a": 3.571}, "PBEsol": {"a": 3.57}, "RPBE": {"a": 3.677}}, "run_times": ["r²SCAN+rVV10 fit of a bulk lattice, in VASP (1 atoms): 269 s on 16 vCPUs (AMD EPYC).", "PBEsol fit of a bulk lattice, in VASP (1 atoms): 50 s on 16 vCPUs (AMD EPYC).", "RPBE fit of a bulk lattice, in VASP (1 atoms): 55 s on 16 vCPUs (AMD EPYC).", "PBEsol relaxation of a slab, in VASP (27 atoms): 444 s on 16 vCPUs (AMD EPYC).", "PBEsol relaxation of a slab, in VASP, 8 runs (82 atoms): 592 to 1,872 s each on 32 vCPUs (AMD EPYC, Intel Xeon).", "PBEsol relaxation of a slab, in VASP, which ended unfinished, 7 runs (82 atoms): 1,466 to 2,528 s each on 32 vCPUs (AMD EPYC).", "PBEsol single point of a slab, in VASP, 7 runs (81 to 82 atoms): 619 to 3,317 s each on 32 vCPUs (AMD EPYC, Intel Xeon).", "r²SCAN+rVV10 single point of a slab, in VASP, 5 runs (82 atoms): 1,307 to 2,449 s each on 32 vCPUs (AMD EPYC).", "RPBE single point of a slab, in VASP, 5 runs (82 atoms): 765 to 1,538 s each on 32 vCPUs (AMD EPYC)."]}